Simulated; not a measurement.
{"formula": "Pb4LaSb3O13", "space_group": "R3m", "property": "Bader charges", "method": {"name": "r²SCAN, with Bader's analysis of the density", "program": "our DFT code", "known_error": "In our tests on over 100 crystals, our DFT code's and VASP's mean charges of an element differed by 0.01 e in the median, and by about 0.3 e at most, in perchlorates, where our DFT code's match a calculation with all the electrons."}, "notes": ["Sites are numbered by element in the order of the structure's list, and are given only where an element's atoms differ by 0.05 e or more.", "A Bader charge is not an oxidation state: in a salt it's usually smaller, and in an alloy it also counts how the atoms share the space.", "Our own script averages the atoms' charges, and gives any maximum of the density on a bond between two like atoms of a non-metal or metalloid to those atoms.", "The values leave out spin–orbit coupling.", "The remaining notes are on the crystal's structure and ground state.", "The gap in r²SCAN is typically 20 to 30% too narrow, by our tests.", "With spin–orbit coupling a gap in r²SCAN is usually too narrow, so it needn't be nearer the real one than the gap without."], "structure": {"cell": {"a": 7.625, "c": 18.889}, "sites": [["Pb", "3a", 0, 0, 0], ["Pb", "9b", 0.1633, 0.8367, 0.8287], ["La", "3a", 0, 0, 0.4972], ["Sb", "9b", 0.1674, 0.8326, 0.3325], ["O", "3a", 0, 0, 0.8797], ["O", "9b", 0.1312, 0.8688, 0.6751], ["O", "9b", 0.1619, 0.8381, 0.4372], ["O", "9b", 0.1801, 0.8199, 0.2302], ["O", "9b", 0.2036, 0.7964, 0.9948]], "relaxed_in": "r²SCAN", "starting_structure": "a guess, made by putting other elements into another crystal's structure, and relaxing or resizing it with learned potentials"}, "values": {"mean_charges_e": {"Pb": 1.38, "La": 2.2, "Sb": 3.09, "O": -1.31}, "charges_of_unlike_sites_e": {"O1": -1.21, "O2": -1.32, "O3": -1.31, "O4": -1.31, "O5": -1.32}, "mean_basin_volumes_Å3": {"Pb": 22.5, "La": 18.3, "Sb": 9.0, "O": 14.0}}, "ground_state": {"method": "r²SCAN", "program": "our DFT code", "energy_above_hull_meV_per_atom": 3, "magnetic_order": "none"}, "run_times": {"this_property": ["Our DFT code, r²SCAN single point with Bader charges (21 atoms, 5×5×5 k-mesh): 31 s on 4 vCPUs (Intel Xeon)."]}}